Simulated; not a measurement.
{"film": "amorphous InGaZnO₄", "defect": "one added F", "series": "Added F atoms in amorphous InGaZnO₄, from site to site", "method": "Plane-wave PAW DFT in our DFT code, at the one k-point (¼, ¼, ¼) and at the film's own fixed lattice. r²SCAN found the structures, with the middle of a smooth cutoff at 330 eV in the searches and then at 540 eV. HSE06, DD-PBE0 and HISS are single points at those structures, at 510 eV. DD-PBE0 has 1/ε∞ = 0.276 of exact exchange, by the film's calculated ε∞, and HISS is a double range-separated hybrid. An even number of electrons was relaxed without spin, and then tested for a lower magnetic state in r²SCAN, but not in the hybrids. \"HSE06, relaxed\" is no single point, but has each structure converged again in HSE06. At each charge DFT relaxed starting structures about the site. Where a first round of those gave a form of the wanted sort, with an even number of electrons, a learned potential proposed more. The lowest form of that sort was taken, which needn't be the lowest in the cell. Where hops were searched, it then settled, step by step, into any lower minimum that it reaches with its charge kept, either over less than 0.2 eV or, if that minimum is no hop away, by a way no higher than its lowest hop. The film wasn't annealed about it. Only the ion F⁻ was searched, between the film's atoms or in the place of an O that it pushes out. The first starts lay within about 3.5 Å of the chosen O, and were followed wherever they relaxed to. A hop moves the defect by over 1.5 Å, or changes which anions are bonded to each other. It keeps its charge all the way, and in r²SCAN has a barrier back of at least 0.15 eV. Ways on which the charge leaves for a band weren't aimed at, and don't count. A move of under 2.5 Å counts only if the ion both loses a metal and gains one. Changing places with an O was hardly searched. A hop may only cross the void that it's in, and leaving that can take several times as much, so the lowest doesn't show how mobile it is. A hop's barrier is r²SCAN's highest saddle over the start, with no zero-point energy or correction for images. Where it has several, those within 0.1 eV of that one were tested too, and some lower ones, as where its prefactor is large. Its rate adds the waiting time over any of them that lengthens the wait by a quarter or more in some method. An untested one may still be the slowest. A rate is along that one way, and counts no time in any minimum but the start. A hop's end may fall further. A single hop may be undone, so these aren't the activation energies of diffusion. Climbing-image nudged elastic bands (NEBs) ran towards the likeliest neighbouring minima. A saddle was sought at each hump, and any that converged was relaxed down both sides, until saddles, or NEBs with no hump, joined the two ends, or a few rounds had run. The lowest hops found are given, with each sort of end in turn. Rates are from harmonic transition-state theory with quantum modes and no thermal expansion, times Skodje and Truhlar's tunnelling factor for a parabolic barrier. A prefactor is one saddle's rate divided by exp(−barrier/kT), so it includes the zero-point energy, which the barrier leaves out. Every method's rate has r²SCAN's prefactor, in which any other mode within 15 cm⁻¹ of zero counts as 15. The modes are the whole cell's, at the lower cutoff. Structures and charges are r²SCAN's. A way that was still unjoined after a few rounds of NEBs was dropped, unless those put it under every joined hop, in which case more were run. In, Ga and Zn count as bonded to O, F or N within 2.65, 2.35 and 2.5 Å, and to Cl within 0.35 more. Two anions are bonded within 2.1 Å, or 2.3 with Cl. A metal's count of O leaves out an added O₂. Its bond to O is broken or made if it passes that length by 0.15 Å on both sides.", "film's_making": "The film is modelled by 8 cubic, periodic and stoichiometric cells of 168 atoms, with no surface and no hydrogen of their own. A learned potential cooled each from a melt, at 10 K/ps from 1,900 to 700 K, at no pressure. r²SCAN relaxed the cells to zero pressure, though a cube keeps a shear stress of about 1 GPa, and aged them: it put a vacancy (neutral, and +2) or a proton at each O, or a hydride beside each metal atom, relaxed, undid that and relaxed again, and kept any form that was over 0.04 eV lower with no O–O or metal–metal bond. A wider search can still find lower ones. A sputtered or ALD film isn't made so, and its structure may differ.", "known_errors": "At 14 sites of seven such defects in two compositions, r²SCAN's search was repeated with about twice the starts and paths. Two, of F and Cl in an O's place, found lower starts and hadn't ended. Of the others' 14 lowest barriers, eight stayed within 0.05 eV, and six fell, by 3 to 23%, so a lower hop is often missed. Converged again in cells four times as large, in r²SCAN at the lower cutoff, 13 barriers moved by 0.06 eV (root mean square; 4% of their mean), and one of them by about 20%. Another, which moves 26 atoms, didn't converge there. At the same structures, 94 r²SCAN barriers, none of them O₂'s, differed in VASP by 0.05 eV (root mean square; 4% of their mean), and the oxide ion's by 9%. Against the RPA at the same structures, 131 barriers of F, Cl, N₂ and the oxide ion differed by 8% in r²SCAN, 4% in HSE06, 5% in DD-PBE0 and 14% in HISS (root mean squares, over their mean of 1.3 eV). These defects' prefactors weren't tested, and nor was the harmonic approximation.", "lab_check": "We know of no measured barrier or rate that is surely this defect's, so these values are unchecked.", "cell": {"atoms": "In24 Ga24 Zn24 O96", "side_Å": 12.92, "film's_density_g/cm³": 5.84}, "site": "cell 8, site 160, an O that was chosen at random, apart from its cell's others", "charges": [{"charge": "−1", "start": {"it_is": "a fluoride ion", "its_anions": [{"atom": "F", "its_metals_(and_how_many_O_each_has)": "Zn at 2.01 Å (4 O), Zn at 2.10 Å (4 O), In at 2.27 Å (4 O)", "Bader_charge_e": -0.8}]}, "search": "21 relaxations at neighbouring places, 19 NEBs and 21 saddles, some of which may be the same", "hops": [{"hop": "F moves to another place", "its_move_Å": 2.9, "its_metals": {"kept": "Zn", "lost": "InZn", "gained": "Ga"}, "saddles_on_the_way": 2, "film's_change": {"furthest_move": "F by 2.90 Å", "move_over_0.5_Å": "1 F, 2 Zn and 7 O", "bonds_broken": "2 In–O and 4 Zn–O", "bonds_made": "3 Zn–O"}, "saddle": {"its_unstable_mode_moves_most": "F", "its_anions": [{"atom": "F", "its_metals_(and_how_many_O_each_has)": "Zn at 1.88 Å (4 O), Ga at 2.05 Å (4 O)", "Bader_charge_e": -0.81}], "atoms_within_3.5_Å_of_the_moving_F_xyz": "F 0.00 0.00 0.00; Zn 1.19 -1.36 -0.52; Ga -1.79 0.99 -0.09; O -1.58 0.56 1.70; Ga -1.03 -1.23 1.80; O -0.95 1.93 -1.41; O 2.59 0.30 -0.32; O -0.06 -2.54 1.00; O -2.57 -0.57 -0.83; O -0.16 -2.28 -1.76; In 2.11 2.11 -1.25; O 1.59 2.70 0.81; Ga -1.83 -1.63 -2.19", "imaginary_wavenumber_cm⁻¹": 93}, "end": {"it_is": "a fluoride ion", "its_anions": [{"atom": "F", "its_metals_(and_how_many_O_each_has)": "Ga at 1.93 Å (4 O), Zn at 1.96 Å (3 O)", "Bader_charge_e": -0.79}]}, "end_over_the_start_eV": {"r²SCAN": 0.58, "HSE06": 0.63, "DD-PBE0": 0.64, "HISS": 0.66, "HSE06, relaxed": 0.63}, "barrier_eV": {"r²SCAN": 0.83, "HSE06": 0.88, "DD-PBE0": 0.89, "HISS": 0.95, "HSE06, relaxed": 0.89}, "barrier's_range_across_methods": {"eV": 0.12, "percent_of_their_mean": 13}, "zero-point_change_eV": 0.0, "rates": {"100 °C": {"prefactor_THz": 4.0, "log10_of_the_rate_per_second": {"r²SCAN": 1.4, "HSE06": 0.7, "DD-PBE0": 0.6, "HISS": -0.2, "HSE06, relaxed": 0.6}, "range_in_decades": 1.6}, "250 °C": {"prefactor_THz": 3.9, "log10_of_the_rate_per_second": {"r²SCAN": 4.6, "HSE06": 4.1, "DD-PBE0": 4.1, "HISS": 3.5, "HSE06, relaxed": 4.1}, "range_in_decades": 1.1}, "400 °C": {"prefactor_THz": 3.9, "log10_of_the_rate_per_second": {"r²SCAN": 6.4, "HSE06": 6.0, "DD-PBE0": 6.0, "HISS": 5.5, "HSE06, relaxed": 6.0}, "range_in_decades": 0.9}}}, {"hop": "F moves to another place", "its_move_Å": 2.34, "its_metals": {"kept": "Zn", "lost": "InZn", "gained": "Zn"}, "saddles_on_the_way": 1, "film's_change": {"furthest_move": "F by 2.34 Å", "move_over_0.5_Å": "1 F, 5 O and 1 Zn", "bonds_broken": "2 In–O and 4 Zn–O", "bonds_made": "3 Zn–O"}, "saddle": {"its_unstable_mode_moves_most": "F", "its_anions": [{"atom": "F", "its_metals_(and_how_many_O_each_has)": "Zn at 1.96 Å (4 O), Zn at 2.08 Å (4 O)", "Bader_charge_e": -0.79}], "atoms_within_3.5_Å_of_the_moving_F_xyz": "F 0.00 0.00 0.00; Zn -0.47 -0.68 1.78; Zn 1.77 -0.51 -0.98; O 1.22 1.63 -1.29; O 0.76 0.94 2.23; O -1.89 -1.64 0.55; In 0.37 2.50 0.91; O -0.69 -0.33 -2.71; O 1.45 -2.45 -0.77; O 1.21 -1.73 2.17; Ga 0.07 1.37 -2.71; O 3.20 -0.40 0.52; Ga 2.42 -0.25 2.23; O -2.24 2.34 0.89; Ga 1.34 -3.05 0.90", "imaginary_wavenumber_cm⁻¹": 66}, "end": {"it_is": "a fluoride ion", "its_anions": [{"atom": "F", "its_metals_(and_how_many_O_each_has)": "Zn at 1.95 Å (3 O), Zn at 1.99 Å (4 O)", "Bader_charge_e": -0.79}]}, "end_over_the_start_eV": {"r²SCAN": 0.92, "HSE06": 1.05, "DD-PBE0": 1.08, "HISS": 1.15, "HSE06, relaxed": 1.05}, "barrier_eV": {"r²SCAN": 1.08, "HSE06": 1.19, "DD-PBE0": 1.21, "HISS": 1.31, "HSE06, relaxed": 1.2}, "barrier's_range_across_methods": {"eV": 0.24, "percent_of_their_mean": 20}, "zero-point_change_eV": -0.03, "rates": {"100 °C": {"prefactor_THz": 100.0, "log10_of_the_rate_per_second": {"r²SCAN": -0.6, "HSE06": -2.1, "DD-PBE0": -2.4, "HISS": -3.7, "HSE06, relaxed": -2.2}, "range_in_decades": 3.2}, "250 °C": {"prefactor_THz": 99.0, "log10_of_the_rate_per_second": {"r²SCAN": 3.6, "HSE06": 2.5, "DD-PBE0": 2.3, "HISS": 1.3, "HSE06, relaxed": 2.5}, "range_in_decades": 2.3}, "400 °C": {"prefactor_THz": 97.0, "log10_of_the_rate_per_second": {"r²SCAN": 5.9, "HSE06": 5.1, "DD-PBE0": 4.9, "HISS": 4.1, "HSE06, relaxed": 5.0}, "range_in_decades": 1.8}}}], "barriers_of_the_other_hops_that_were_found,_in_r²SCAN_at_the_lower_cutoff_eV": [1.27, 1.69, 1.71], "notes": ["r²SCAN's search also met a minimum 0.20 eV under the start, with the defect 4.5 Å away and 9 of the atoms moved by over 0.5 Å."]}], "note_on_the_runs": "A run of rough relaxations has up to four, with the time of all and the steps of the longest.", "run_times": ["rough r²SCAN relaxations of a search, in our DFT code, 6 runs (169 atoms): 599 to 2,553 s each on 4 vCPUs (Intel Xeon).", "rough r²SCAN bands, with their saddles and descents, in our DFT code, 19 runs (169 atoms): 1,004 to 6,297 s each on 4 vCPUs (AMD EPYC, Intel Xeon).", "r²SCAN saddle search and single point, in our DFT code, 2 runs (169 atoms): 428 to 433 s each on 8 vCPUs (Intel Xeon).", "single points in HSE06, DD-PBE0, HISS, with the search for lower states, in our DFT code, 4 runs (169 atoms): 52 to 55 s each on one H100.", "HSE06 saddle search and single point, in our DFT code, 2 runs (169 atoms): 28 to 35 s each on one H100.", "r²SCAN relaxation and single point, in our DFT code, 2 runs (169 atoms): 260 to 352 s each on 8 vCPUs (AMD EPYC, Intel Xeon).", "HSE06 relaxation and single point, in our DFT code, 2 runs (169 atoms): 27 to 47 s each on one H100.", "the whole cell's rough r²SCAN force constants, by finite differences, in our DFT code, 3 runs (169 atoms): 251 to 299 s each on one H100."]}